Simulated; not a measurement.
{"material": "Cmcm NiB(010) on Fm-3m HfO₂(111)", "family": "metals on semiconductors and insulators", "design": {"substrate": "HfO2 Fm-3m", "film": "NiB", "fit": 1}, "method": "One abrupt interface between two stoichiometric slabs in vacuum, at 0 K, with the film strained to the substrate. Indices are on the axes of each space group's standard setting. Each crystal was relaxed beforehand in r²SCAN+rVV10 in VASP. The learned potential PET-MAD ranked its faces and endings, and with D3 chose the arrangement, and but for magnetic metals and some other magnets set the film's thinning and inner displacements and each slab's far face, which DFT holds as they are. r²SCAN+rVV10 in our DFT code (PAW, 480 eV, dipole correction) relaxed up to 6 Å on each side of the interface, and the same atoms of each slab alone, for up to three pairs of endings. The values are those of the pair with the highest work of separation less the cost of its two cuts, which is the potential's less what the bare slabs gain in DFT. Band edges are those of the unstrained bulk crystals in HSE06, plus any spin–orbit shift from r²SCAN in VASP, lined up by the atoms' potentials in each slab's middle, and followed to the interface along any field there.", "check_against_measurements": {"summary": "The barriers were compared with published measurements on 249 pairs, whatever face was measured and with a pair's two barriers related by its measured gap, and were 0.45 eV off for electrons and 0.53 for holes (root mean square), with the largest misses on wide gaps. Their differences between two substrates under one metal beat predicting none, though for electrons only narrowly without the gaps of over 5 eV, but those between two metals on one substrate didn't: they were 0.44 eV off against 0.38, though 70% of those measured at 0.2 eV or more had the right sign. The works were compared with those of 62 pairs, mostly from liquid drops on ceramics or glass and then raised by 28% (the median by which the solid metals' calculated surface energies exceed their liquids' measured surface tensions), and were 0.76 J/m² too high on average, most of all on nitrides, SiC and diamond, and their differences were worse than predicting none (1.04 against 0.54 J/m²). The dipole is unchecked. Where two metals' barriers were calculated to differ by 0.65 eV or more, the measured difference was typically a third of that, so a ranking of metals is the calculation's, and may not hold in real contacts. The 25 electron barriers that were calculated at 0.6 eV or less, with 1.5 eV or more for holes, were 0.5 eV too low on average. About a fifth of the library was added after this comparison: most of its magnets, ordered alloys and semimetals, every crystal of over 24 atoms, and those with Pr, Nd or a noble gas. Eleven electron barriers with those metals, seven of them Cr's, were then 0.77 eV off, or 0.43 without Cr on BN, which was 2.2 eV too low. Three more were stopped unfinished.", "properties": {"electron barrier": {"bar": "missed, with an error in a change of substrate of 0.63 eV, against a bar of 0.40 and 1.31 for predicting no change", "least_change_taken_as_resolved": "0.65 eV"}, "hole barrier": {"bar": "missed, with an error in a change of substrate of 0.80 eV, against a bar of 0.40 and 1.71 for predicting no change", "least_change_taken_as_resolved": "0.8 eV"}}, "failed": {"a barrier's change between two metals on one substrate": "an error of 0.44 eV, against a bar of 0.40 and 0.38 for predicting no change", "work of separation": "an error in a change of 1.04 J/m², against a bar of 0.45 and 0.54 for predicting no change"}}, "known_limit": "Against measurements of liquid metals on crystals with a gap, this method's works of separation did worse than predicting no change. They are those of ideal, clean faces, and can be many times the measured ones, above all on diamond, SiC and nitrides. Our DFT code often warns that a k-mesh, which is shifted off Γ, lacks the crystal's symmetry. For 107 bulk crystals with that warning, the HSE06 gaps were within 0.1 eV of VASP's. Its effect on the slabs is untested.", "warnings": ["Nothing tests how far the two crystals would react in time, or whether this interface could be grown. Other faces, endings or oxygen contents can give very different values."], "substrate": {"formula": "HfO2", "space_group": "Fm-3m", "lattice_lengths_A": [5.038, 5.038, 5.038], "face": "(111)", "cells_in_the_ending": 1, "outer_planes_before_relaxing": "O, Hf at 0.7 Å, O at 1.5 Å, O at 2.9 Å", "on_the_relaxed_bare_face": "each element's outermost atom lies at a depth of 0.0 Å for O and 0.8 Å for Hf", "hse06_gap_eV": 5.43, "r2scan_rvv10_gap_without_spin_orbit_coupling_eV": 4.29, "spin_orbit_coupling_included": true, "bare_ionisation_energy_eV": 7.87, "bare_electron_affinity_eV": 2.44}, "film": {"formula": "NiB", "space_group": "Cmcm", "lattice_lengths_A": [2.908, 7.304, 2.959], "face": "(010)", "cells_in_the_ending": 1, "outer_planes_before_relaxing": "Ni, B at 0.6 Å, B at 1.6 Å, Ni at 2.1 Å", "on_the_relaxed_bare_face": "each element's outermost atom lies at a depth of 0.0 Å for Ni and 0.4 Å for B", "note": "The lattice lengths are the unstrained crystal's, and the bare levels the strained film's.", "bare_work_function_eV": 5.11}, "fit": "6 cells of NiB(010) on 5 of HfO₂(111), with [001] along [1-21], in 55.0 Å² and 177 atoms; the film is strained by +4.3% and +2.1% in the plane and −1.9% along its normal", "values": {"electron_barrier_eV": 2.05, "hole_barrier_eV": 3.38, "work_of_separation_J_per_m2": 0.9, "shortest_distance_across_A": 2.04, "interface_dipole_eV": 0.62}, "standard_errors": {}, "definitions": {"electron_barrier_eV": "The substrate's conduction edge less the Fermi level.", "hole_barrier_eV": "The Fermi level less the substrate's valence edge.", "work_of_separation_J_per_m2": "The energy to part the interface into two relaxed slabs, with the film still strained.", "shortest_distance_across_A": "The shortest distance between an atom of the substrate and one of the film.", "interface_dipole_eV": "How far joining raises the film's levels against the substrate's, from where a common vacuum level puts them."}, "search": ["the learned potential PET-MAD, with D3's dispersion, relaxed 32 placings, and has a work of separation of 1.27 J/m² for this one", "HfO₂ ends, before relaxing and in one cell of its face, in O, Hf at 0.7 Å, O at 1.5 Å, O at 2.9 Å", "NiB ends, before relaxing and in one cell of its face, in Ni, B at 0.6 Å, B at 1.6 Å, Ni at 2.1 Å"], "other_endings": [], "bonding": "shortest distance across 2.04 Å (Ni–O, the film's atom first); contacts within 1.17 times their covalent radii and 0.7 Å of both atoms' shortest: Ni–O 9.1 per nm² at 2.04–2.12 Å, Ni–Hf 1.8 per nm² at 2.81 Å", "structure": {"cell_A": [[0.0, 6.17, 0.0], [-8.906, -3.085, 0.0], [0.0, 0.0, 43.2]], "symbols": "O Hf O O Hf O O Hf O O Hf O O Hf O O Hf O O Hf O O Hf O O Hf O O Hf O O Hf O O Hf O O Hf O O Hf O O Hf O O Hf O O Hf O O Hf O O Hf O O Hf O O Hf O O Hf O O Hf O O Hf O O Hf O O Hf O O Hf O O Hf O O Hf O O Hf O O Hf O O Hf O O Hf O O Hf O O Hf O Ni B B Ni Ni B B Ni Ni B B Ni Ni B B Ni Ni B B Ni Ni B B Ni Ni B B Ni Ni B B Ni Ni B B Ni Ni B B Ni Ni B B Ni Ni B B Ni Ni B B Ni Ni B B Ni Ni B B Ni Ni B B Ni Ni B B Ni Ni B B Ni", "substrate_atoms": 105, "positions_from_the_learned_potential_A": [[-7.12, 2.06, 6.61], [-7.13, -0.01, 7.41], [-5.34, 1.03, 8.14], [-7.12, -0.0, 9.54], [-5.35, 1.03, 10.28], [-7.12, 2.06, 11.01], [-5.34, 1.03, 12.48], [-7.12, 2.06, 13.21], [-7.12, 0.0, 13.93], [-7.12, 2.06, 15.39], [-7.12, 0.0, 16.12], [-5.34, 1.03, 16.84], [-7.12, 0.0, 18.3], [-5.34, 1.03, 19.02], [-7.12, 2.06, 19.75], [-5.35, 1.02, 21.24], [-7.13, 2.06, 21.91], [-7.14, 0.02, 22.75], [-7.15, 2.12, 24.13], [-7.12, -0.02, 24.84], [-5.42, 1.04, 25.6], [-3.56, 2.06, 6.61], [-3.57, -0.01, 7.41], [-1.78, 1.03, 8.14], [-3.56, -0.0, 9.54], [-1.79, 1.03, 10.28], [-3.56, 2.06, 11.01], [-1.78, 1.03, 12.48], [-3.56, 2.06, 13.21], [-3.56, 0.0, 13.93], [-3.56, 2.06, 15.39], [-3.56, 0.0, 16.12], [-1.78, 1.03, 16.84], [-3.56, 0.0, 18.3], [-1.78, 1.03, 19.02], [-3.56, 2.06, 19.75], [-1.78, 1.05, 21.24], [-3.57, 2.06, 21.91], [-3.54, -0.0, 22.68], [-3.6, 2.05, 24.1], [-3.56, -0.01, 24.79], [-1.91, 1.08, 25.66], [-5.34, -1.03, 6.61], [-5.35, 3.08, 7.41], [-3.56, 4.11, 8.14], [-5.34, 3.08, 9.54], [-3.57, 4.11, 10.28], [-5.34, -1.03, 11.01], [-3.56, 4.11, 12.48], [-5.34, -1.03, 13.21], [-5.34, 3.09, 13.93], [-5.34, -1.03, 15.39], [-5.34, 3.09, 16.12], [-3.56, 4.11, 16.84], [-5.34, 3.09, 18.3], [-3.56, 4.11, 19.02], [-5.34, -1.03, 19.75], [-3.56, 4.11, 21.24], [-5.34, -1.03, 21.91], [-5.36, 3.08, 22.68], [-5.3, -1.03, 24.1], [-5.35, 3.08, 24.79], [-3.48, 4.13, 25.6], [-8.9, -1.03, 6.61], [-0.0, 6.16, 7.41], [-7.12, -2.06, 8.14], [-8.91, 3.08, 9.54], [-7.13, -2.06, 10.28], [-0.0, 2.06, 11.01], [-7.12, -2.06, 12.48], [0.0, 2.06, 13.21], [-0.0, 0.0, 13.93], [0.0, 2.06, 15.39], [-0.0, 0.0, 16.12], [-7.12, -2.06, 16.84], [-0.0, 0.0, 18.3], [-7.12, -2.06, 19.02], [0.0, 2.06, 19.75], [-7.13, -2.04, 21.24], [-0.0, 2.06, 21.92], [-8.9, 3.07, 22.66], [-8.9, -1.11, 24.16], [-0.0, 6.14, 24.78], [-7.0, -2.0, 25.66], [-1.78, 5.14, 6.61], [-1.78, 3.08, 7.41], [-8.9, 1.03, 8.14], [-1.78, 3.08, 9.54], [-0.01, 4.11, 10.28], [-1.78, 5.14, 11.01], [-0.0, 4.11, 12.48], [-1.78, 5.14, 13.21], [-1.78, 3.09, 13.93], [-1.78, 5.14, 15.39], [-1.78, 3.09, 16.12], [-0.0, 4.11, 16.84], [-1.78, 3.09, 18.3], [0.0, 4.11, 19.02], [-1.78, 5.14, 19.75], [-8.9, 1.01, 21.23], [-1.78, 5.14, 21.9], [-1.77, 3.1, 22.74], [-1.76, 5.2, 24.13], [-1.79, 3.06, 24.84], [-0.0, 4.08, 25.56], [-8.9, 2.72, 36.59], [-7.42, -1.91, 36.19], [-7.41, 2.72, 35.22], [-5.93, -1.91, 34.61], [-7.42, 2.72, 33.15], [-5.93, -1.91, 32.59], [-5.93, 2.72, 31.63], [-7.42, -1.9, 31.09], [-8.9, 2.66, 29.64], [-7.43, -1.9, 29.06], [-7.45, 2.71, 28.12], [-6.08, -1.94, 27.55], [-8.9, -0.36, 36.59], [-7.42, 1.18, 36.19], [-7.41, -0.36, 35.22], [-5.93, 1.18, 34.61], [-7.42, -0.37, 33.15], [-5.93, 1.18, 32.59], [-5.93, -0.36, 31.63], [-7.4, 1.17, 31.09], [-8.9, -0.32, 29.62], [-7.39, 1.17, 29.02], [-7.42, -0.35, 28.11], [-5.95, 1.19, 27.55], [-2.96, -0.36, 36.59], [-1.48, 1.18, 36.19], [-1.48, -0.36, 35.22], [-8.9, -1.91, 34.61], [-1.48, -0.37, 33.15], [-8.9, -1.91, 32.59], [-8.9, 2.72, 31.65], [-1.48, 1.18, 31.09], [-2.94, -0.36, 29.59], [-1.47, 1.18, 29.06], [-1.44, -0.38, 28.12], [-8.9, -1.93, 27.71], [-2.96, 2.72, 36.59], [-1.48, 4.26, 36.19], [-1.48, 2.72, 35.22], [-8.9, 1.18, 34.61], [-1.48, 2.72, 33.15], [-8.9, 1.18, 32.59], [-8.9, -0.36, 31.65], [-1.5, 4.26, 31.09], [-2.98, 2.72, 29.58], [-1.5, 4.26, 29.01], [-1.48, 2.73, 28.11], [-8.89, 1.18, 27.55], [-5.93, -0.36, 36.59], [-4.45, 1.18, 36.19], [-4.44, -0.36, 35.22], [-2.96, 1.18, 34.61], [-4.45, -0.37, 33.15], [-2.96, 1.18, 32.59], [-2.97, -0.36, 31.63], [-4.44, 1.18, 31.06], [-5.92, -0.36, 29.58], [-4.38, 1.19, 28.93], [-4.41, -0.35, 28.09], [-2.82, 1.15, 27.55], [-5.93, 2.72, 36.59], [-4.45, 4.26, 36.19], [-4.44, 2.72, 35.22], [-2.96, 4.26, 34.61], [-4.45, 2.72, 33.15], [-2.96, 4.26, 32.59], [-2.97, 2.72, 31.63], [-4.45, 4.27, 31.06], [-5.95, 2.72, 29.6], [-4.51, 4.27, 28.93], [-4.49, 2.73, 28.08], [-2.95, 4.26, 27.55]], "relaxed_positions_A": [[-7.12, 2.06, 6.61], [-7.13, -0.01, 7.41], [-5.34, 1.03, 8.14], [-7.12, -0.0, 9.54], [-5.35, 1.03, 10.28], [-7.12, 2.06, 11.01], [-5.34, 1.03, 12.48], [-7.12, 2.06, 13.21], [-7.12, 0.0, 13.93], [-7.12, 2.06, 15.39], [-7.12, 0.0, 16.12], [-5.34, 1.03, 16.84], [-7.12, 0.0, 18.3], [-5.34, 1.03, 19.02], [-7.12, 2.06, 19.75], [-5.33, 1.0, 21.23], [-7.18, 2.07, 21.96], [-7.17, 0.08, 22.8], [-7.25, 2.26, 24.18], [-7.11, -0.05, 24.87], [-5.44, 1.05, 25.56], [-3.56, 2.06, 6.61], [-3.57, -0.01, 7.41], [-1.78, 1.03, 8.14], [-3.56, -0.0, 9.54], [-1.79, 1.03, 10.28], [-3.56, 2.06, 11.01], [-1.78, 1.03, 12.48], [-3.56, 2.06, 13.21], [-3.56, 0.0, 13.93], [-3.56, 2.06, 15.39], [-3.56, 0.0, 16.12], [-1.78, 1.03, 16.84], [-3.56, 0.0, 18.3], [-1.78, 1.03, 19.02], [-3.56, 2.06, 19.75], [-1.82, 1.12, 21.23], [-3.58, 2.05, 21.92], [-3.5, -0.03, 22.67], [-3.62, 2.06, 24.05], [-3.53, -0.01, 24.77], [-2.05, 1.16, 25.74], [-5.34, -1.03, 6.61], [-5.35, 3.08, 7.41], [-3.56, 4.11, 8.14], [-5.34, 3.08, 9.54], [-3.57, 4.11, 10.28], [-5.34, -1.03, 11.01], [-3.56, 4.11, 12.48], [-5.34, -1.03, 13.21], [-5.34, 3.09, 13.93], [-5.34, -1.03, 15.39], [-5.34, 3.09, 16.12], [-3.56, 4.11, 16.84], [-5.34, 3.09, 18.3], [-3.56, 4.11, 19.02], [-5.34, -1.03, 19.75], [-3.58, 4.08, 21.23], [-5.32, -1.03, 21.92], [-5.41, 3.05, 22.67], [-5.29, -1.03, 24.05], [-5.38, 3.08, 24.77], [-3.46, 4.13, 25.56], [-8.9, -1.03, 6.61], [-0.0, 6.16, 7.41], [-7.12, -2.06, 8.14], [-8.91, 3.08, 9.54], [-7.13, -2.06, 10.28], [-0.0, 2.06, 11.01], [-7.12, -2.06, 12.48], [0.0, 2.06, 13.21], [0.0, 0.0, 13.93], [0.0, 2.06, 15.39], [0.0, 0.0, 16.12], [-7.12, -2.06, 16.84], [0.0, 0.0, 18.3], [-7.12, -2.06, 19.02], [0.0, 2.06, 19.75], [-7.08, -1.96, 21.23], [0.0, 2.03, 21.95], [-8.91, 3.06, 22.37], [-8.91, -1.29, 24.18], [-0.0, 6.15, 25.2], [-6.86, -1.92, 25.74], [-1.78, 5.14, 6.61], [-1.78, 3.08, 7.41], [-8.9, 1.03, 8.14], [-1.78, 3.08, 9.54], [-0.01, 4.11, 10.28], [-1.78, 5.14, 11.01], [0.0, 4.11, 12.48], [-1.78, 5.14, 13.21], [-1.78, 3.09, 13.93], [-1.78, 5.14, 15.39], [-1.78, 3.09, 16.12], [0.0, 4.11, 16.84], [-1.78, 3.09, 18.3], [0.0, 4.11, 19.02], [-1.78, 5.14, 19.75], [-8.91, 0.94, 21.18], [-1.72, 5.16, 21.96], [-1.73, 3.16, 22.8], [-1.65, 5.35, 24.18], [-1.8, 3.04, 24.87], [-0.0, 3.98, 25.54], [-8.9, 2.67, 36.66], [-7.42, -1.95, 36.26], [-7.42, 2.67, 35.29], [-5.94, -1.96, 34.68], [-7.42, 2.67, 33.22], [-5.94, -1.96, 32.66], [-5.93, 2.67, 31.7], [-7.41, -1.95, 31.13], [-8.9, 2.63, 29.72], [-7.39, -1.97, 29.08], [-7.49, 2.67, 28.1], [-5.94, -1.95, 27.64], [-8.9, -0.41, 36.66], [-7.42, 1.13, 36.26], [-7.42, -0.41, 35.29], [-5.94, 1.13, 34.68], [-7.42, -0.41, 33.22], [-5.94, 1.13, 32.66], [-5.93, -0.41, 31.7], [-7.41, 1.12, 31.14], [-8.9, -0.4, 29.69], [-7.44, 1.15, 29.06], [-7.44, -0.41, 28.17], [-6.0, 1.14, 27.6], [-2.96, -0.41, 36.66], [-1.48, 1.13, 36.26], [-1.48, -0.41, 35.29], [-8.91, -1.96, 34.68], [-1.49, -0.41, 33.22], [-8.9, -1.96, 32.66], [-8.91, 2.67, 31.72], [-1.5, 1.14, 31.13], [-2.95, -0.42, 29.65], [-1.51, 1.11, 29.08], [-1.41, -0.42, 28.1], [-8.9, -1.99, 27.77], [-2.96, 2.67, 36.66], [-1.48, 4.22, 36.26], [-1.48, 2.67, 35.29], [-8.91, 1.13, 34.68], [-1.49, 2.67, 33.22], [-8.9, 1.13, 32.66], [-8.91, -0.41, 31.72], [-1.49, 4.21, 31.14], [-2.98, 2.68, 29.64], [-1.46, 4.23, 29.06], [-1.47, 2.67, 28.17], [-8.9, 1.05, 27.58], [-5.93, -0.41, 36.66], [-4.45, 1.13, 36.26], [-4.45, -0.41, 35.29], [-2.97, 1.13, 34.68], [-4.45, -0.41, 33.22], [-2.97, 1.13, 32.66], [-2.97, -0.41, 31.7], [-4.45, 1.13, 31.11], [-5.92, -0.4, 29.64], [-4.46, 1.14, 29.01], [-4.43, -0.4, 28.13], [-2.96, 1.14, 27.64], [-5.93, 2.67, 36.66], [-4.45, 4.22, 36.26], [-4.45, 2.67, 35.29], [-2.97, 4.21, 34.68], [-4.45, 2.67, 33.22], [-2.97, 4.22, 32.66], [-2.97, 2.67, 31.7], [-4.45, 4.22, 31.11], [-5.95, 2.67, 29.65], [-4.45, 4.22, 29.01], [-4.48, 2.69, 28.13], [-2.91, 4.23, 27.6]], "largest_force_eV_per_A": 0.077}, "run_times": ["structure search with the learned potential PET-MAD and D3 (177 atoms): 237 s on 16 vCPUs (Intel Xeon).", "r²SCAN+rVV10 potentials and edges of a bulk crystal in our DFT code (3 atoms): 7 s on 16 vCPUs (Intel Xeon).", "HSE06 band edges of a bulk crystal in our DFT code (3 atoms): 8 s on 16 vCPUs (Intel Xeon).", "r²SCAN+rVV10 relaxation of a slab in our DFT code, 3 runs (72 to 177 atoms): 58 to 1,588 s each on 16 vCPUs (AMD EPYC, Intel Xeon).", "r²SCAN+rVV10 single point of a slab in our DFT code, 3 runs (72 to 177 atoms): 83 to 567 s each on 16 vCPUs (AMD EPYC, Intel Xeon)."]}